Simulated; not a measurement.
{"formula": "SrYBi", "space_group": "I4/mmm", "property": "plasma frequency and Fermi velocity", "method": {"name": "r²SCAN+rVV10", "program": "The DFT code and BoltzTraP2 26.3.1", "known_error": "In our tests on 28 metals, its plasma frequencies missed the measured ones by 13% in the median and were mostly too high, most of all in the magnets Fe and FeSn, at 1.7 and 2.6 times the measured."}, "notes": ["BoltzTraP2 interpolated the bands from 108 irreducible k-points. The sums over the Fermi surface are at 300 K, without spin–orbit coupling. The plasma frequency is Drude's, unscreened. All electrons are taken to have one mean free path λ, which isn't calculated. Correlations that make electrons heavier are left out.", "These are the figures of the magnetic order that is given, and can change much with that order.", "The remaining notes are on the crystal's structure and ground state.", "r²SCAN+rVV10 can give a metal moments that are too large, or that the real one lacks, and can choose the wrong order."], "caution": "The crystal's structure or ground state is in some doubt; see the notes after the results.", "values": {"plasma_frequency_eV": 2.46, "rms_fermi_velocity_1e5_m_per_s": 3.95, "resistivity_times_mean_free_path_1e-16_ohm_m2": 34.9, "lowest_plasma_frequency_eV": 1.02, "highest_plasma_frequency_eV": 2.93, "resistivity_times_mean_free_path_along_best_axis_1e-16_ohm_m2": 25.2, "resistivity_times_mean_free_path_along_worst_axis_1e-16_ohm_m2": 153, "spin_polarisation_of_current_percent": 48}, "structure": {"cell": {"a": 4.862, "c": 17.541}, "sites": [["Sr", "4e", 0, 0, 0.1735], ["Y", "4c", 0, 0.5, 0], ["Bi", "4e", 0, 0, 0.3707]], "relaxed_in": "r²SCAN+rVV10", "starting_structure": "a guess, made by putting other elements into a structure that a learned potential had relaxed, and scaling its cell"}, "ground_state": {"method": "r²SCAN+rVV10", "program": "dft", "energy_above_hull_meV_per_atom": 24, "magnetic_order": "ferromagnetic", "kind_of_order_is_decided_in_this_method": false}, "notes_on_the_results": {"notes": ["The plasma frequency is 2.93 eV in the ab plane and 1.02 along c, with a root mean square of 2.46.", "The resistivity times λ is 25.2 × 10⁻¹⁶ Ω m² in the ab plane and 153 along c, with a harmonic mean of 34.9.", "The mean plasma frequency is 2.12 eV for the majority spin and 1.26 eV for the minority spin, which add in squares. In these sums the two spins have 0.38 and 0.13 states per eV and atom, with root-mean-square velocities of 3.95 and 3.95 × 10⁵ m/s. With one relaxation time, the current's spin polarisation is 48%, in favour of the majority spin.", "The remaining notes are on the crystal's structure and ground state.", "The magnetic order is undecided, since the lowest states are too close to rank with confidence."]}, "run_times": {"this_property": ["r²SCAN+rVV10 single point with band energies, 3 runs (6 atoms, 392 k-points, spin-polarised): from 11 s (bands at 108 k-points) to 23 s (bands at 320 k-points) on 16 vCPUs (AMD EPYC), summing to 50 s.", "BoltzTraP2, band interpolation and Boltzmann transport, 2 runs (6 atoms, 9 bands): 3 s (46 irreducible k-points) and 3 s (108 irreducible k-points) on 4 vCPUs (AMD EPYC).", "Together these used 14 vCPU-minutes."]}}